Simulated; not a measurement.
{"formula": "CaC18", "space_group": "P-62m", "property": "Bader charges", "method": {"name": "r²SCAN+rVV10, with Bader's analysis of the density", "program": "our DFT code", "known_error": "In our tests on over 100 crystals, our DFT code's and VASP's mean charges of an element differed by 0.01 e in the median, and by about 0.3 e at most, in perchlorates, where our DFT code's match a calculation with all the electrons."}, "notes": ["Sites are numbered by element in the order of the structure's list, and are given only where an element's atoms differ by 0.05 e or more.", "A Bader charge is not an oxidation state: in a salt it's usually smaller, and in an alloy it also counts how the atoms share the space.", "Our own script averages the atoms' charges, and gives any maximum of the density on a bond between two like atoms of a non-metal or metalloid to those atoms.", "Electrons between the atoms, as in an electride, count as an atom's unless the density has a maximum there."], "values": {"mean_charges_e": {"Ca": 1.31, "C": -0.07}, "charges_of_unlike_sites_e": {"C1": 0.0, "C2": -0.01, "C3": -0.01, "C4": -0.11, "C5": -0.11}, "mean_basin_volumes_Å3": {"Ca": 16.1, "C": 8.9}}, "structure": {"cell": {"a": 4.275, "c": 11.142}, "sites": [["Ca", "1a", 0, 0, 0], ["C", "1b", 0, 0, 0.5], ["C", "2d", "1/3", "2/3", 0.5], ["C", "3g", 0.3333, 0, 0.5], ["C", "6i", 0.3331, 0, 0.2032], ["C", "6i", 0.6669, 0, 0.2032]], "relaxed_in": "r²SCAN+rVV10", "starting_structure": "a guess, made by putting other elements into another crystal's structure, and relaxing or resizing it with learned potentials"}, "ground_state": {"method": "r²SCAN+rVV10", "program": "our DFT code", "energy_above_hull_meV_per_atom": 20, "magnetic_order": "none"}, "run_times": {"this_property": ["Our DFT code, r²SCAN+rVV10 single point with Bader charges (19 atoms, 720 k-points): 11 s on 16 vCPUs (AMD EPYC)."]}}